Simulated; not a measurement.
{"formula": "Sr9As4S15", "space_group": "R3m", "property": "surface energy and band edges", "of": {"face": "(0 2 -2 1)", "terminations": ["Sr2S2, with 2 Sr at 0.35 Å beneath it as cut", "SrAs2S2, with 2 S at 0.28 Å beneath it as cut"]}, "method": {"name": "r²SCAN+rVV10 on a slab", "program": "dft"}, "notes": ["The cut breaks 10.6 Sr–S (2.94 to 3.19 Å) bonds per nm², for the two new faces together.", "The slab's two sides differ, so its energy and stress are their means, and any pair of numbers is in the order of the terminations.", "The slab is bare and stoichiometric. A learned potential (PET-OMat) chose its cut.", "The remaining notes are on the crystal's structure and ground state.", "The gap in r²SCAN+rVV10 is typically 20 to 30% too narrow, by our tests."], "caution": "Some of these results are doubtful; see the notes after them.", "values": {"mean_surface_energy_J_per_m2": null, "ionisation_energy_eV": null, "electron_affinity_eV": null}, "structure": {"cell": {"a": 18.093, "c": 7.6}, "sites": [["Sr", "9b", 0.0844, 0.9156, 0], ["Sr", "18c", 0.1065, 0.4221, 0.1534], ["As", "3a", 0, 0, 0.5822], ["As", "9b", 0.1923, 0.8077, 0.7145], ["S", "9b", 0.146, 0.854, 0.3019], ["S", "9b", 0.2522, 0.7478, 0.891], ["S", "9b", 0.2694, 0.7306, 0.3888], ["S", "18c", 0.0264, 0.4197, 0.5011]], "relaxed_in": "r²SCAN+rVV10", "starting_structure": "a guess, made by putting other elements into another crystal's structure, and relaxing or resizing it with learned potentials", "slab": {"atoms": 84, "thickness_A": 16.4, "surface_cell": {"a": 11.61, "b": 11.61, "gamma": 102.4}}}, "ground_state": {"method": "r²SCAN+rVV10", "program": "dft", "energy_above_hull_meV_per_atom": 0, "magnetic_order": "none"}, "notes_on_the_results": {"notes": ["As cut, the slab has an electric field inside, from a polar cut or from charge that passes between its sides, and it wasn't relaxed. Another termination of this face needn't have one. Such a field tilts a slab's levels, and makes its energy depend on its thickness. So its figures are unreliable, and none is given as a value."], "on_the_method": {"known_error": "None applies, since it gives no value."}}, "run_times": {"this_property": ["The learned potential PET-OMat, first guess at the structure, which DFT may not use (28 atoms): 13 s on 4 vCPUs (AMD EPYC).", "The learned potential PET-OMat, screening and relaxations of candidate slabs, 6 runs: from 90 s (at most 128 atoms, 1 face) to 6.3 min (at most 128 atoms, 12 faces) on 16 vCPUs (AMD EPYC), summing to 16 min.", "r²SCAN+rVV10 single point, 21 runs: from 26 s (28 atoms, 48 k-points) to 10 min (140 atoms, 24 k-points, cell with vacuum) on 16 vCPUs (AMD EPYC), summing to 54 min.", "r²SCAN+rVV10 single point, 5 runs (28 atoms): from 25 s (20 k-points) to 71 s (30 k-points) on 4 vCPUs, summing to 3.3 min.", "r²SCAN+rVV10 relaxation in a fixed cell, 2 runs (cell with vacuum): 67 s (56 atoms, 6 k-points, 10 steps) and 3.4 min (84 atoms, 9 k-points, 11 steps) on 16 vCPUs (AMD EPYC).", "r²SCAN+rVV10 single point with band energies (84 atoms, 12 k-points, bands at 17 k-points, cell with vacuum): 3.1 min on 16 vCPUs (AMD EPYC).", "r²SCAN+rVV10 single point with band energies (28 atoms, 3×3×3 k-mesh, bands at 1 k-point): 22 s on 4 vCPUs (AMD EPYC).", "HSE06 single point with band energies (28 atoms, 3×3×3 k-mesh, bands at 2 k-points): 51 s on 32 vCPUs (AMD EPYC).", "Together these used 22 vCPU-hours.", "These runs were for 8 cuts of its faces together."]}}